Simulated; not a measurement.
{"formula": "Ca3SiN3F", "space_group": "C2/c", "property": "effective masses", "method": {"name": "r²SCAN without spin–orbit coupling or phonons, as the bare bands' conductivity masses, averaged over each edge's carriers at 300 K", "program": "The DFT code and BoltzTraP2 26.3.1", "known_error": "We have no test on bands as narrow as its holes', whose masses depend strongly on the functional, and whose real carriers often hop as small polarons, while in our tests the electrons' masses of 12 semiconductors were 8% off HSE06's."}, "notes": ["A carrier's mass is the harmonic mean over directions.", "The distance to the next band is the least at one k-point, among the states within 0.1 eV of the edge.", "Coordinates of k are in the reciprocal axes of the conventional cell.", "The remaining notes are on the crystal's structure and ground state.", "The gap in r²SCAN is typically 20 to 30% too narrow, by our tests."], "structure": {"cell": {"a": 5.193, "b": 10.361, "c": 16.271, "beta": 91.38}, "sites": [["Ca", "8f", 0.2343, 0.0131, 0.312], ["Ca", "8f", 0.2355, 0.311, 0.8725], ["Ca", "8f", 0.2433, 0.3954, 0.4757], ["Si", "8f", 0.2357, 0.305, 0.3107], ["N", "4e", 0, 0.23, 0.25], ["N", "4e", 0, 0.7963, 0.25], ["N", "8f", 0.1957, 0.4681, 0.3362], ["N", "8f", 0.2374, 0.293, 0.6023], ["F", "8f", 0.2342, 0.1055, 0.9735]], "relaxed_in": "r²SCAN", "starting_structure": "a guess, made by putting other elements into another crystal's structure, and relaxing or resizing it with learned potentials"}, "values": {"electron_mass_mₑ": 0.53, "electron_masses_by_direction_mₑ": {"at 4° from the normal to the bc plane": 0.44, "at 4° from c": 0.58, "along b": 0.6}, "electron_density_of_states_mass_mₑ": 0.52, "effective_density_of_conduction_states_at_300_K_per_cm3": 9.3e+18, "conduction_bottom_at": "Γ", "distance_to_the_next_conduction_band_eV": 0.31, "hole_mass_mₑ": 3.9, "hole_masses_by_direction_mₑ": {"at 26° from a": 2.1, "at 9° from [101]": 6.7, "along b": 6.8}, "hole_density_of_states_mass_mₑ": 5.2, "effective_density_of_valence_states_at_300_K_per_cm3": 3e+20, "valence_top_at": "near k = (0.09, 1, −0.12)", "distance_to_the_next_valence_band_eV": 0.0}, "ground_state": {"method": "r²SCAN", "program": "dft", "energy_above_hull_meV_per_atom": 0, "magnetic_order": "none"}, "run_times": {"this_property": ["r²SCAN single point with band energies, 6 runs (32 atoms, 24 k-points): from 12 s (bands at 39 k-points) to 66 s (bands at 320 k-points) on 16 vCPUs (AMD EPYC), summing to 3.8 min.", "r²SCAN single point with band energies (32 atoms, 24 k-points, bands at 1 k-point): 16 s on 4 vCPUs (AMD EPYC).", "BoltzTraP2, band interpolation and Boltzmann transport (32 atoms, 9 bands, 696 irreducible k-points): 17 s on 4 vCPUs (Intel Xeon).", "Together these used 63 vCPU-minutes."]}}